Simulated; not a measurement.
{"material": "Pmmn Cu₃Sn(100) on F-43m BAs(110)", "family": "metals on semiconductors and insulators", "design": {"substrate": "BAs", "film": "Cu3Sn", "fit": 1}, "method": "One abrupt interface between two stoichiometric slabs in vacuum, at 0 K, with the film strained to the substrate. Indices are on the axes of each space group's standard setting. Each crystal was relaxed beforehand in r²SCAN+rVV10 in VASP. The learned potential PET-MAD ranked its faces and endings, and with D3 chose the arrangement, and but for magnetic metals and some other magnets set the film's thinning and inner displacements and each slab's far face, which DFT holds as they are. r²SCAN+rVV10 in our DFT code (PAW, 480 eV, dipole correction) relaxed up to 6 Å on each side of the interface, and the same atoms of each slab alone, for up to three pairs of endings. The values are those of the pair with the highest work of separation less the cost of its two cuts, which is the potential's less what the bare slabs gain in DFT. Band edges are those of the unstrained bulk crystals in HSE06, plus any spin–orbit shift from r²SCAN in VASP, lined up by the atoms' potentials in each slab's middle, and followed to the interface along any field there.", "check_against_measurements": {"summary": "The barriers were compared with published measurements on 249 pairs, whatever face was measured and with a pair's two barriers related by its measured gap, and were 0.45 eV off for electrons and 0.53 for holes (root mean square), with the largest misses on wide gaps. Their differences between two substrates under one metal beat predicting none, though for electrons only narrowly without the gaps of over 5 eV, but those between two metals on one substrate didn't: they were 0.44 eV off against 0.38, though 70% of those measured at 0.2 eV or more had the right sign. The works were compared with those of 62 pairs, mostly from liquid drops on ceramics or glass and then raised by 28% (the median by which the solid metals' calculated surface energies exceed their liquids' measured surface tensions), and were 0.76 J/m² too high on average, most of all on nitrides, SiC and diamond, and their differences were worse than predicting none (1.04 against 0.54 J/m²). The dipole is unchecked. Where two metals' barriers were calculated to differ by 0.65 eV or more, the measured difference was typically a third of that, so a ranking of metals is the calculation's, and may not hold in real contacts. The 25 electron barriers that were calculated at 0.6 eV or less, with 1.5 eV or more for holes, were 0.5 eV too low on average. About a fifth of the library was added after this comparison: most of its magnets, ordered alloys and semimetals, every crystal of over 24 atoms, and those with Pr, Nd or a noble gas. Eleven electron barriers with those metals, seven of them Cr's, were then 0.77 eV off, or 0.43 without Cr on BN, which was 2.2 eV too low. Three more were stopped unfinished.", "properties": {"electron barrier": {"bar": "missed, with an error in a change of substrate of 0.63 eV, against a bar of 0.40 and 1.31 for predicting no change", "least_change_taken_as_resolved": "0.65 eV"}, "hole barrier": {"bar": "missed, with an error in a change of substrate of 0.80 eV, against a bar of 0.40 and 1.71 for predicting no change", "least_change_taken_as_resolved": "0.8 eV"}}, "failed": {"a barrier's change between two metals on one substrate": "an error of 0.44 eV, against a bar of 0.40 and 0.38 for predicting no change", "work of separation": "an error in a change of 1.04 J/m², against a bar of 0.45 and 0.54 for predicting no change"}}, "known_limit": "Against measurements of liquid metals on crystals with a gap, this method's works of separation did worse than predicting no change. They are those of ideal, clean faces, and can be many times the measured ones, above all on diamond, SiC and nitrides. Our DFT code often warns that a k-mesh, which is shifted off Γ, lacks the crystal's symmetry. For 107 bulk crystals with that warning, the HSE06 gaps were within 0.1 eV of VASP's. Its effect on the slabs is untested.", "warnings": ["Nothing tests how far the two crystals would react in time, or whether this interface could be grown. Other faces, endings or oxygen contents can give very different values."], "substrate": {"formula": "BAs", "space_group": "F-43m", "lattice_lengths_A": [4.78, 4.78, 4.78], "face": "(110)", "cells_in_the_ending": 1, "outer_planes_before_relaxing": "BAs, BAs at 1.7 Å", "on_the_relaxed_bare_face": "each element's outermost atom lies at a depth of 0.0 Å for As and 0.5 Å for B", "hse06_gap_eV": 1.75, "r2scan_rvv10_gap_without_spin_orbit_coupling_eV": 1.34, "spin_orbit_coupling_included": true, "bare_ionisation_energy_eV": 5.45, "bare_electron_affinity_eV": 3.69}, "film": {"formula": "Cu3Sn", "space_group": "Pmmn", "lattice_lengths_A": [4.282, 5.459, 4.757], "face": "(100)", "cells_in_the_ending": 1, "outer_planes_before_relaxing": "Cu₃Sn, Cu₃Sn at 2.1 Å", "on_the_relaxed_bare_face": "each element's outermost atom lies at a depth of 0.0 Å for Sn and 0.3 Å for Cu", "note": "The lattice lengths are the unstrained crystal's, and the bare levels the strained film's.", "bare_work_function_eV": 4.73}, "fit": "3 cells of Cu₃Sn(100) on 5 of BAs(110), with [001] along [001], in 80.8 Å² and 212 atoms; the film is strained by +3.2% and +0.5% in the plane and −1.4% along its normal", "values": {"electron_barrier_eV": 1.34, "hole_barrier_eV": 0.41, "work_of_separation_J_per_m2": 1.62, "shortest_distance_across_A": 2.14, "interface_dipole_eV": -0.3}, "standard_errors": {}, "definitions": {"electron_barrier_eV": "The substrate's conduction edge less the Fermi level.", "hole_barrier_eV": "The Fermi level less the substrate's valence edge.", "work_of_separation_J_per_m2": "The energy to part the interface into two relaxed slabs, with the film still strained.", "shortest_distance_across_A": "The shortest distance between an atom of the substrate and one of the film.", "interface_dipole_eV": "How far joining raises the film's levels against the substrate's, from where a common vacuum level puts them."}, "search": ["the learned potential PET-MAD, with D3's dispersion, relaxed 32 placings, and has a work of separation of 1.89 J/m² for this one", "BAs ends, before relaxing and in one cell of its face, in BAs, BAs at 1.7 Å", "Cu₃Sn ends, before relaxing and in one cell of its face, in Cu₃Sn, Cu₃Sn at 2.1 Å"], "other_endings": [], "bonding": "shortest distance across 2.14 Å (Cu–B, the film's atom first); contacts within 1.17 times their covalent radii and 0.7 Å of both atoms' shortest: Cu–B 2.5 per nm² at 2.14 Å, Sn–B 3.7 per nm² at 2.30–2.40 Å, Cu–As 7.4 per nm² at 2.32–2.51 Å", "structure": {"cell_A": [[0.0, 4.78, 0.0], [-16.901, 0.0, 0.0], [0.0, 0.0, 48.0]], "symbols": "B As B As B As B As B As B As B As B As B As B As B As B As B As B As B As B As B As B As B As B As B As B As B As B As B As B As B As B As B As B As B As B As B As B As B As B As B As B As B As B As B As B As B As B As B As B As B As B As B As B As B As B As B As B As B As B As B As B As B As B As B As B As B As B As B As B As B As B As B As B As Cu Cu Cu Sn Cu Cu Cu Sn Cu Cu Cu Sn Cu Cu Cu Sn Cu Cu Cu Sn Cu Cu Cu Sn Cu Cu Cu Sn Cu Cu Cu Sn Cu Cu Cu Sn Cu Cu Cu Sn Cu Cu Cu Sn Cu Cu Cu Sn Cu Cu Cu Sn Cu Cu Cu Sn Cu Cu Cu Sn Cu Cu Cu Sn Cu Cu Cu Sn Cu Cu Cu Sn", "substrate_atoms": 140, "positions_from_the_learned_potential_A": [[-11.83, 2.12, 7.08], [-13.52, 1.12, 6.56], [-13.52, 4.78, 8.38], [-11.83, 3.61, 8.4], [-11.83, 2.38, 10.1], [-13.52, 1.19, 10.08], [-13.52, 0.0, 11.77], [-11.83, 3.59, 11.77], [-11.83, 2.39, 13.46], [-13.52, 1.2, 13.46], [-13.52, 0.0, 15.15], [-11.83, 3.59, 15.15], [-11.83, 2.39, 16.85], [-13.52, 1.2, 16.85], [-13.52, 4.78, 18.54], [-11.83, 3.59, 18.54], [-11.83, 2.39, 20.23], [-13.52, 1.2, 20.23], [-13.52, 0.0, 21.92], [-11.83, 3.59, 21.92], [-11.83, 2.39, 23.61], [-13.52, 1.2, 23.61], [-13.53, 4.78, 25.3], [-11.83, 3.59, 25.28], [-11.82, 2.34, 26.92], [-13.52, 1.21, 26.99], [-13.44, 4.75, 28.62], [-11.77, 3.54, 28.55], [-8.45, 2.12, 7.08], [-10.14, 1.12, 6.56], [-10.14, 4.78, 8.38], [-8.45, 3.61, 8.4], [-8.45, 2.38, 10.1], [-10.14, 1.19, 10.08], [-10.14, 0.0, 11.77], [-8.45, 3.59, 11.77], [-8.45, 2.39, 13.46], [-10.14, 1.2, 13.46], [-10.14, 0.0, 15.15], [-8.45, 3.59, 15.15], [-8.45, 2.39, 16.85], [-10.14, 1.2, 16.85], [-10.14, 4.78, 18.54], [-8.45, 3.59, 18.54], [-8.45, 2.39, 20.23], [-10.14, 1.2, 20.23], [-10.14, 0.0, 21.92], [-8.45, 3.59, 21.92], [-8.45, 2.39, 23.61], [-10.14, 1.2, 23.61], [-10.14, 4.77, 25.29], [-8.45, 3.59, 25.28], [-8.45, 2.37, 26.94], [-10.13, 1.2, 26.98], [-10.11, 4.76, 28.6], [-8.44, 3.58, 28.61], [-5.07, 2.12, 7.08], [-6.76, 1.12, 6.56], [-6.76, 4.78, 8.38], [-5.07, 3.61, 8.4], [-5.07, 2.38, 10.1], [-6.76, 1.19, 10.08], [-6.76, 0.0, 11.77], [-5.07, 3.59, 11.77], [-5.07, 2.39, 13.46], [-6.76, 1.2, 13.46], [-6.76, 0.0, 15.15], [-5.07, 3.59, 15.15], [-5.07, 2.39, 16.85], [-6.76, 1.2, 16.85], [-6.76, 4.78, 18.54], [-5.07, 3.59, 18.54], [-5.07, 2.39, 20.23], [-6.76, 1.2, 20.23], [-6.76, 0.0, 21.92], [-5.07, 3.59, 21.92], [-5.07, 2.39, 23.61], [-6.76, 1.2, 23.61], [-6.76, 4.78, 25.28], [-5.07, 3.59, 25.28], [-5.07, 2.37, 26.94], [-6.76, 1.21, 26.96], [-6.76, 4.73, 28.53], [-5.08, 3.58, 28.61], [-1.69, 2.12, 7.08], [-3.38, 1.12, 6.56], [-3.38, 4.78, 8.38], [-1.69, 3.61, 8.4], [-1.69, 2.38, 10.1], [-3.38, 1.19, 10.08], [-3.38, 0.0, 11.77], [-1.69, 3.59, 11.77], [-1.69, 2.39, 13.46], [-3.38, 1.2, 13.46], [-3.38, 0.0, 15.15], [-1.69, 3.59, 15.15], [-1.69, 2.39, 16.85], [-3.38, 1.2, 16.85], [-3.38, 4.78, 18.54], [-1.69, 3.59, 18.54], [-1.69, 2.39, 20.23], [-3.38, 1.2, 20.23], [-3.38, 0.0, 21.92], [-1.69, 3.59, 21.92], [-1.69, 2.39, 23.61], [-3.38, 1.2, 23.61], [-3.38, 4.77, 25.29], [-1.69, 3.59, 25.28], [-1.7, 2.35, 26.92], [-3.39, 1.2, 26.98], [-3.41, 4.76, 28.6], [-1.75, 3.55, 28.55], [-15.21, 2.12, 7.08], [-0.0, 1.12, 6.56], [-0.0, 4.78, 8.38], [-15.21, 3.61, 8.4], [-15.21, 2.38, 10.1], [-16.9, 1.19, 10.08], [0.0, 0.0, 11.77], [-15.21, 3.59, 11.77], [-15.21, 2.39, 13.46], [0.0, 1.2, 13.46], [0.0, 0.0, 15.15], [-15.21, 3.59, 15.15], [-15.21, 2.39, 16.85], [0.0, 1.2, 16.85], [0.0, 4.78, 18.54], [-15.21, 3.59, 18.54], [-15.21, 2.39, 20.23], [0.0, 1.2, 20.23], [0.0, 0.0, 21.92], [-15.21, 3.59, 21.92], [-15.21, 2.39, 23.61], [0.0, 1.2, 23.61], [-16.89, 4.78, 25.3], [-15.21, 3.58, 25.31], [-15.21, 2.39, 27.02], [-0.0, 1.21, 27.0], [-0.08, 4.75, 28.62], [-15.21, 3.62, 28.74], [-6.74, 3.68, 41.08], [-5.21, 1.6, 41.13], [-2.63, 1.6, 41.13], [-3.93, 3.97, 41.44], [-3.93, 0.82, 39.08], [-5.26, 3.14, 39.1], [-2.59, 3.14, 39.1], [-6.74, 0.77, 39.14], [-6.74, 3.77, 37.04], [-5.3, 1.6, 37.02], [-2.54, 1.6, 37.02], [-3.92, 3.97, 36.96], [-3.91, 0.92, 34.91], [-5.4, 3.04, 34.89], [-2.47, 3.09, 34.91], [-6.74, 0.66, 34.89], [-6.74, 3.64, 32.69], [-5.23, 1.46, 32.8], [-2.52, 1.56, 32.8], [-3.91, 3.91, 32.84], [-3.65, 0.72, 30.59], [-5.11, 2.82, 30.8], [-2.38, 3.09, 30.8], [-6.75, 0.72, 30.7], [-1.1, 3.68, 41.08], [-16.48, 1.6, 41.13], [-13.9, 1.6, 41.13], [-15.19, 3.97, 41.44], [-15.19, 0.82, 39.08], [-16.52, 3.14, 39.1], [-13.86, 3.14, 39.1], [-1.11, 0.77, 39.14], [-1.1, 3.77, 37.04], [-16.57, 1.6, 37.02], [-13.81, 1.6, 37.02], [-15.19, 3.97, 36.96], [-15.19, 1.07, 34.96], [-16.73, 3.12, 34.96], [-13.65, 3.13, 34.96], [-1.12, 0.73, 34.94], [-1.08, 3.88, 32.79], [-16.6, 1.7, 32.89], [-13.77, 1.71, 32.88], [-15.19, 4.08, 33.01], [-15.18, 0.98, 30.92], [-16.45, 3.2, 30.86], [-13.94, 3.23, 30.86], [-0.95, 0.89, 30.64], [-12.37, 3.68, 41.08], [-10.85, 1.6, 41.13], [-8.27, 1.6, 41.13], [-9.56, 3.97, 41.44], [-9.56, 0.82, 39.08], [-10.89, 3.14, 39.1], [-8.22, 3.14, 39.1], [-12.38, 0.77, 39.14], [-12.37, 3.77, 37.04], [-10.94, 1.6, 37.02], [-8.18, 1.6, 37.02], [-9.56, 3.97, 36.96], [-9.56, 0.93, 34.91], [-11.0, 3.09, 34.91], [-8.08, 3.04, 34.89], [-12.36, 0.74, 34.94], [-12.4, 3.91, 32.79], [-10.96, 1.58, 32.79], [-8.26, 1.48, 32.81], [-9.57, 3.92, 32.84], [-9.85, 0.73, 30.58], [-11.09, 3.11, 30.79], [-8.37, 2.83, 30.81], [-12.52, 0.92, 30.62]], "relaxed_positions_A": [[-11.83, 2.12, 7.08], [-13.52, 1.12, 6.56], [-13.52, 4.78, 8.38], [-11.83, 3.61, 8.4], [-11.83, 2.38, 10.1], [-13.52, 1.19, 10.08], [-13.52, 0.0, 11.77], [-11.83, 3.59, 11.77], [-11.83, 2.39, 13.46], [-13.52, 1.2, 13.46], [-13.52, 0.0, 15.15], [-11.83, 3.59, 15.15], [-11.83, 2.39, 16.85], [-13.52, 1.2, 16.85], [-13.52, 4.78, 18.54], [-11.83, 3.59, 18.54], [-11.83, 2.39, 20.23], [-13.52, 1.2, 20.23], [-13.52, 0.0, 21.92], [-11.83, 3.59, 21.92], [-11.83, 2.39, 23.61], [-13.52, 1.2, 23.61], [-13.53, 4.78, 25.3], [-11.83, 3.59, 25.28], [-11.82, 2.34, 26.92], [-13.52, 1.21, 26.99], [-13.44, 4.77, 28.65], [-11.78, 3.55, 28.55], [-8.45, 2.12, 7.08], [-10.14, 1.12, 6.56], [-10.14, 4.78, 8.38], [-8.45, 3.61, 8.4], [-8.45, 2.38, 10.1], [-10.14, 1.19, 10.08], [-10.14, 0.0, 11.77], [-8.45, 3.59, 11.77], [-8.45, 2.39, 13.46], [-10.14, 1.2, 13.46], [-10.14, 0.0, 15.15], [-8.45, 3.59, 15.15], [-8.45, 2.39, 16.85], [-10.14, 1.2, 16.85], [-10.14, 4.78, 18.54], [-8.45, 3.59, 18.54], [-8.45, 2.39, 20.23], [-10.14, 1.2, 20.23], [-10.14, 0.0, 21.92], [-8.45, 3.59, 21.92], [-8.45, 2.39, 23.61], [-10.14, 1.2, 23.61], [-10.14, 4.77, 25.29], [-8.45, 3.58, 25.28], [-8.45, 2.37, 26.95], [-10.13, 1.19, 26.98], [-10.12, 4.74, 28.64], [-8.44, 3.58, 28.61], [-5.07, 2.12, 7.08], [-6.76, 1.12, 6.56], [-6.76, 4.78, 8.38], [-5.07, 3.61, 8.4], [-5.07, 2.38, 10.1], [-6.76, 1.19, 10.08], [-6.76, 0.0, 11.77], [-5.07, 3.59, 11.77], [-5.07, 2.39, 13.46], [-6.76, 1.2, 13.46], [-6.76, 0.0, 15.15], [-5.07, 3.59, 15.15], [-5.07, 2.39, 16.85], [-6.76, 1.2, 16.85], [-6.76, 4.78, 18.54], [-5.07, 3.59, 18.54], [-5.07, 2.39, 20.23], [-6.76, 1.2, 20.23], [-6.76, 0.0, 21.92], [-5.07, 3.59, 21.92], [-5.07, 2.39, 23.61], [-6.76, 1.2, 23.61], [-6.76, 4.77, 25.28], [-5.07, 3.58, 25.28], [-5.07, 2.37, 26.95], [-6.76, 1.2, 26.96], [-6.76, 4.74, 28.58], [-5.07, 3.58, 28.61], [-1.69, 2.12, 7.08], [-3.38, 1.12, 6.56], [-3.38, 4.78, 8.38], [-1.69, 3.61, 8.4], [-1.69, 2.38, 10.1], [-3.38, 1.19, 10.08], [-3.38, 0.0, 11.77], [-1.69, 3.59, 11.77], [-1.69, 2.39, 13.46], [-3.38, 1.2, 13.46], [-3.38, 0.0, 15.15], [-1.69, 3.59, 15.15], [-1.69, 2.39, 16.85], [-3.38, 1.2, 16.85], [-3.38, 4.78, 18.54], [-1.69, 3.59, 18.54], [-1.69, 2.39, 20.23], [-3.38, 1.2, 20.23], [-3.38, 0.0, 21.92], [-1.69, 3.59, 21.92], [-1.69, 2.39, 23.61], [-3.38, 1.2, 23.61], [-3.38, 4.77, 25.29], [-1.69, 3.59, 25.28], [-1.7, 2.35, 26.92], [-3.39, 1.2, 26.98], [-3.4, 4.74, 28.63], [-1.74, 3.55, 28.55], [-15.21, 2.12, 7.08], [-0.0, 1.12, 6.56], [-0.0, 4.78, 8.38], [-15.21, 3.61, 8.4], [-15.21, 2.38, 10.1], [-16.9, 1.19, 10.08], [0.0, 0.0, 11.77], [-15.21, 3.59, 11.77], [-15.21, 2.39, 13.46], [0.0, 1.2, 13.46], [0.0, 0.0, 15.15], [-15.21, 3.59, 15.15], [-15.21, 2.39, 16.85], [0.0, 1.2, 16.85], [0.0, 4.78, 18.54], [-15.21, 3.59, 18.54], [-15.21, 2.39, 20.23], [0.0, 1.2, 20.23], [0.0, 0.0, 21.92], [-15.21, 3.59, 21.92], [-15.21, 2.39, 23.61], [0.0, 1.2, 23.61], [-16.89, 4.78, 25.3], [-15.21, 3.59, 25.31], [-15.21, 2.4, 27.03], [-0.0, 1.21, 26.99], [-0.08, 4.77, 28.64], [-15.21, 3.65, 28.74], [-6.74, 3.7, 41.14], [-5.21, 1.62, 41.19], [-2.64, 1.62, 41.18], [-3.93, 3.99, 41.5], [-3.93, 0.84, 39.13], [-5.26, 3.16, 39.15], [-2.59, 3.16, 39.15], [-6.74, 0.79, 39.19], [-6.74, 3.78, 37.1], [-5.31, 1.62, 37.07], [-2.55, 1.62, 37.07], [-3.92, 3.99, 37.01], [-3.92, 0.97, 34.94], [-5.41, 3.04, 34.92], [-2.47, 3.09, 34.95], [-6.74, 0.66, 34.92], [-6.74, 3.65, 32.69], [-5.22, 1.48, 32.81], [-2.46, 1.6, 32.84], [-3.89, 3.93, 32.88], [-3.65, 0.73, 30.61], [-5.05, 2.87, 30.81], [-2.4, 3.12, 30.8], [-6.75, 0.84, 30.7], [-1.11, 3.7, 41.14], [-16.48, 1.62, 41.19], [-13.9, 1.62, 41.18], [-15.2, 3.99, 41.5], [-15.2, 0.84, 39.13], [-16.53, 3.16, 39.15], [-13.86, 3.16, 39.15], [-1.11, 0.79, 39.19], [-1.11, 3.78, 37.1], [-16.57, 1.62, 37.07], [-13.81, 1.62, 37.07], [-15.19, 3.99, 37.01], [-15.19, 1.13, 35.0], [-16.76, 3.13, 35.0], [-13.62, 3.13, 35.0], [-1.12, 0.73, 34.99], [-1.07, 3.92, 32.81], [-16.62, 1.72, 32.91], [-13.76, 1.73, 32.91], [-15.19, 4.11, 33.07], [-15.19, 0.97, 30.95], [-16.44, 3.23, 30.88], [-13.95, 3.24, 30.87], [-0.97, 0.94, 30.64], [-12.37, 3.7, 41.14], [-10.85, 1.62, 41.19], [-8.27, 1.62, 41.18], [-9.56, 3.99, 41.5], [-9.56, 0.84, 39.13], [-10.89, 3.16, 39.15], [-8.23, 3.16, 39.15], [-12.38, 0.79, 39.19], [-12.37, 3.78, 37.1], [-10.94, 1.62, 37.07], [-8.18, 1.62, 37.07], [-9.56, 3.99, 37.01], [-9.56, 0.97, 34.94], [-11.02, 3.1, 34.95], [-8.07, 3.04, 34.92], [-12.36, 0.73, 35.0], [-12.42, 3.94, 32.81], [-11.03, 1.61, 32.83], [-8.27, 1.49, 32.81], [-9.6, 3.94, 32.89], [-9.85, 0.74, 30.61], [-11.08, 3.14, 30.8], [-8.44, 2.87, 30.81], [-12.52, 0.95, 30.64]], "largest_force_eV_per_A": 0.026}, "run_times": ["structure search with the learned potential PET-MAD and D3 (212 atoms): 345 s on 16 vCPUs (Intel Xeon).", "r²SCAN+rVV10 potentials and edges of a bulk crystal in our DFT code (2 atoms): 4 s on 16 vCPUs (AMD EPYC).", "HSE06 band edges of a bulk crystal in our DFT code (2 atoms): 8 s on 16 vCPUs (Intel Xeon).", "r²SCAN+rVV10 relaxation of a slab in our DFT code, 3 runs (72 to 212 atoms): 101 to 993 s each on 16 vCPUs (AMD EPYC).", "r²SCAN+rVV10 single point of a slab in our DFT code (212 atoms): 255 s on 60 vCPUs (AMD EPYC).", "r²SCAN+rVV10 single point of a slab in our DFT code, 2 runs (72 to 140 atoms): 132 to 195 s each on 16 vCPUs (AMD EPYC)."]}